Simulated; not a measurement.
{"material": "Fd-3m LaRh₂(110) on Pnma CaTiO₃(100)", "family": "metals on semiconductors and insulators", "design": {"substrate": "CaTiO3", "film": "LaRh2", "fit": 1}, "method": "One abrupt interface between two stoichiometric slabs in vacuum, at 0 K, with the film strained to the substrate. Each crystal was relaxed beforehand in r²SCAN+rVV10 in VASP. The learned potential PET-MAD ranked its faces and endings, and with D3 chose the arrangement, and but for a ferromagnet set the film's thinning and inner displacements and each slab's far face, which DFT holds as they are. r²SCAN+rVV10 in our DFT code (PAW, 480 eV, dipole correction) relaxed up to 6 Å on each side of the interface, and the same atoms of each slab alone, for up to three pairs of endings. The values are those of the pair with the highest work of separation less what its two cuts cost in the potential. Band edges are those of the unstrained bulk crystals in HSE06, plus any spin–orbit shift from r²SCAN in VASP, lined up by the atoms' potentials in each slab's middle, and followed to the interface along any field there.", "check_against_measurements": {"summary": "The barriers were compared with published measurements on 249 pairs, whatever face was measured and with a pair's two barriers related by its measured gap, and were 0.45 eV off for electrons and 0.53 for holes (root mean square), with the largest misses on wide gaps. Their differences between two substrates under one metal beat predicting none, though for electrons only narrowly without the gaps of over 5 eV, but those between two metals on one substrate didn't: they were 0.44 eV off against 0.38, though 70% of those measured at 0.2 eV or more had the right sign. The works were compared with those of 62 pairs, mostly from liquid drops on ceramics or glass and then raised by 28% (the median by which the solid metals' calculated surface energies exceed their liquids' measured surface tensions), and were 0.76 J/m² too high on average, most of all on nitrides, SiC and diamond, and their differences were worse than predicting none (1.04 against 0.54 J/m²). The dipole is unchecked. Where two metals' barriers were calculated to differ by 0.65 eV or more, the measured difference was typically a third of that, so a ranking of metals is the calculation's, and may not hold in real contacts. The 25 electron barriers that were calculated at 0.6 eV or less, with 1.5 eV or more for holes, were 0.5 eV too low on average. About a fifth of the library was added after this comparison: most of its magnets, ordered alloys and semimetals, every crystal of over 24 atoms, and those with Pr, Nd or a noble gas. Eleven electron barriers with those metals, seven of them Cr's, were then 0.77 eV off, or 0.43 without Cr on BN, which was 2.2 eV too low. Three more were stopped unfinished.", "properties": {"electron barrier": {"bar": "missed, with an error in a change of substrate of 0.63 eV, against a bar of 0.40 and 1.31 for predicting no change", "least_change_taken_as_resolved": "0.65 eV"}, "hole barrier": {"bar": "missed, with an error in a change of substrate of 0.80 eV, against a bar of 0.40 and 1.71 for predicting no change", "least_change_taken_as_resolved": "0.8 eV"}}, "failed": {"a barrier's change between two metals on one substrate": "an error of 0.44 eV, against a bar of 0.40 and 0.38 for predicting no change", "work of separation": "an error in a change of 1.04 J/m², against a bar of 0.45 and 0.54 for predicting no change"}}, "known_limit": "Against measurements of liquid metals on crystals with a gap, this method's works of separation did worse than predicting no change. They are those of ideal, clean faces, and can be many times the measured ones, above all on diamond, SiC and nitrides. Where a line on other endings gives only their values, their warnings weren't printed. Such an ending may have a field, charge in its bands, next to no gap or rearranged atoms, as about half of those in a test of junctions did.", "warnings": ["Nothing tests whether the two crystals would react, or whether this interface could be grown. Other faces, endings or oxygen contents can give very different values."], "caution": "Some of these results are doubtful; see the notes after them.", "substrate": {"formula": "CaTiO3", "space_group": "Pnma", "lattice_lengths_A": [5.444, 7.62, 5.363], "face": "(100)", "cells_in_the_ending": 1, "outer_planes_before_relaxing": "O₂, CaTi₂O at 1.1 Å, CaO at 1.3 Å, O₂ at 2.3 Å", "hse06_gap_eV": 3.93, "spin_orbit_coupling_included": false, "bare_ionisation_energy_eV": 7.64, "bare_electron_affinity_eV": 3.71}, "film": {"formula": "LaRh2", "space_group": "Fd-3m", "lattice_lengths_A": [7.628, 7.628, 7.628], "face": "(110)", "cells_in_the_ending": 1, "outer_planes_before_relaxing": "Rh, La₂Rh₂ at 1.3 Å, Rh₂ at 2.7 Å", "bare_work_function_eV": 3.64}, "fit": "1 cell of LaRh₂(110) on 1 of CaTiO₃(100), with [1-10] along [001], in 40.9 Å² and 100 atoms; the film is strained by −0.1% and −0.6% in the plane and +0.4% along its normal", "values": {"electron_barrier_eV": 0.2, "hole_barrier_eV": 3.72, "work_of_separation_J_per_m2": 1.78, "shortest_distance_across_A": 2.25, "interface_dipole_eV": -0.28}, "standard_errors": {"work_of_separation_J_per_m2": 0.01, "electron_barrier_eV": 0.2, "hole_barrier_eV": 0.2, "interface_dipole_eV": 0.1, "shortest_distance_across_A": 0.06}, "definitions": {"electron_barrier_eV": "The substrate's conduction edge less the Fermi level.", "hole_barrier_eV": "The Fermi level less the substrate's valence edge.", "work_of_separation_J_per_m2": "The energy to part the interface into two relaxed slabs, with the film still strained.", "shortest_distance_across_A": "The shortest distance between an atom of the substrate and one of the film.", "interface_dipole_eV": "How far joining raises the film's levels against the substrate's, from where a common vacuum level puts them.", "standard_errors": "Rough allowances for tied endings, a field in a slab or charge in r²SCAN's bands. They aren't statistical, and leave out the method's own error."}, "search": ["the learned potential PET-MAD, with D3's dispersion, relaxed 30 placings of 3 pairs of endings, and has a work of separation of 1.92 J/m² for this one", "CaTiO₃ ends, before relaxing and in one cell of its face, in O₂, CaTi₂O at 1.1 Å, CaO at 1.3 Å, O₂ at 2.3 Å", "LaRh₂ ends, before relaxing and in one cell of its face, in Rh, La₂Rh₂ at 1.3 Å, Rh₂ at 2.7 Å"], "other_endings": ["in the same DFT with LaRh₂ ending in Rh₂, La₂Rh₂ at 1.3 Å, Rh₂ at 2.7 Å, which ranks 0.01 J/m² behind: electron barrier 0.23 eV, hole barrier 3.69 eV, dipole −0.08 eV and work of separation 1.81 J/m²", "in the same DFT with LaRh₂ ending in La₂Rh₂, Rh₂ at 1.3 Å, La₂Rh₂ at 2.7 Å, which ranks 0.23 J/m² behind: electron barrier 0.22 eV, hole barrier 3.71 eV, dipole −0.99 eV and work of separation 1.57 J/m²", "another pair of endings ties with the first, in this ranking or in the potential's alone, so its values could have come first"], "bonding": "shortest distance across 2.25 Å (Rh–O, the film's atom first); contacts within 1.17 times their covalent radii and 0.7 Å of both atoms' shortest: Rh–O 4.9 per nm² at 2.25–2.32 Å, Rh–Ti 2.4 per nm² at 2.43 Å, La–O 9.8 per nm² at 2.47–2.60 Å, Rh–Ca 2.4 per nm² at 3.54 Å", "structure": {"cell_A": [[5.363, 0.0, 0.0], [0.0, 7.62, 0.0], [0.0, 0.0, 46.08]], "symbols": "O O Ca O Ti Ti O Ca O O O O Ca O Ti Ti O Ca O O O O Ca O Ti Ti O Ca O O O O Ca O Ti Ti O Ca O O O O Ca O Ti Ti O Ca O O O O Ca O Ti Ti O Ca O O O O Ca O Ti Ti O Ca O O Rh La La Rh Rh Rh Rh La La Rh Rh Rh Rh La La Rh Rh Rh Rh La La Rh Rh Rh Rh La La Rh Rh Rh", "substrate_atoms": 70, "positions_from_the_learned_potential_A": [[3.66, 3.72, 6.92], [3.66, 0.1, 6.92], [2.69, 5.72, 7.68], [0.37, 1.91, 7.57], [5.13, 0.08, 7.87], [5.13, 3.74, 7.87], [5.29, 5.72, 7.8], [2.59, 1.91, 7.99], [1.65, 4.03, 8.94], [1.65, 7.4, 8.94], [4.33, 3.55, 9.49], [4.33, 0.26, 9.49], [0.03, 5.72, 10.32], [2.29, 1.91, 10.47], [2.6, 7.62, 10.53], [2.6, 3.82, 10.53], [3.08, 5.72, 10.63], [5.28, 1.91, 10.85], [1.12, 4.12, 11.7], [1.12, 7.31, 11.7], [3.8, 3.51, 12.14], [3.8, 0.3, 12.14], [2.64, 5.72, 13.06], [0.41, 1.9, 13.18], [0.0, 0.0, 13.28], [0.0, 3.81, 13.28], [4.95, 5.72, 13.38], [2.73, 1.9, 13.51], [1.56, 4.11, 14.43], [1.56, 7.32, 14.43], [4.24, 3.51, 14.86], [4.24, 0.3, 14.86], [0.04, 5.72, 15.78], [2.27, 1.9, 15.91], [2.68, 0.0, 16.0], [2.68, 3.81, 16.0], [3.09, 5.72, 16.1], [5.32, 1.9, 16.23], [1.12, 4.11, 17.15], [1.12, 7.32, 17.15], [3.8, 3.51, 17.58], [3.8, 0.3, 17.58], [2.64, 5.72, 18.5], [0.41, 1.9, 18.63], [0.0, 0.0, 18.73], [0.0, 3.81, 18.73], [4.95, 5.72, 18.83], [2.73, 1.9, 18.95], [1.55, 4.1, 19.9], [1.57, 7.33, 19.9], [4.23, 3.51, 20.34], [4.25, 0.3, 20.35], [0.05, 5.7, 21.15], [2.29, 1.9, 21.43], [2.69, 7.61, 21.43], [2.72, 3.82, 21.47], [3.1, 5.71, 21.54], [5.34, 1.92, 21.63], [1.05, 4.16, 22.58], [1.1, 7.24, 22.58], [3.72, 3.59, 23.12], [3.75, 0.23, 23.12], [2.64, 5.7, 23.91], [0.38, 1.92, 23.96], [5.35, 7.48, 24.08], [0.11, 3.8, 24.17], [4.82, 5.71, 24.58], [2.68, 1.97, 24.34], [1.55, 4.16, 25.23], [1.62, 7.3, 25.35], [0.31, 1.06, 39.16], [0.31, 5.88, 38.18], [2.99, 0.67, 38.51], [4.32, 3.17, 37.92], [1.65, 3.19, 37.92], [2.99, 5.11, 36.78], [0.31, 1.29, 36.64], [2.99, 2.14, 35.4], [0.31, 4.15, 35.34], [1.66, 6.99, 35.46], [4.32, 6.99, 35.46], [0.31, 1.24, 33.99], [2.99, 5.1, 34.05], [0.31, 6.03, 32.68], [2.99, 0.32, 32.68], [4.33, 3.18, 32.68], [1.66, 3.17, 32.68], [2.99, 5.1, 31.33], [0.33, 1.27, 31.32], [3.02, 2.2, 30.01], [0.34, 4.16, 29.95], [1.66, 7.0, 29.94], [4.35, 6.97, 29.94], [0.32, 1.25, 28.62], [3.02, 5.06, 28.65], [0.36, 5.7, 26.93], [2.97, 0.31, 27.29], [4.26, 3.16, 27.31], [1.68, 3.12, 27.36], [0.11, 1.3, 26.05]], "relaxed_positions_A": [[3.66, 3.72, 6.92], [3.66, 0.1, 6.92], [2.69, 5.72, 7.68], [0.37, 1.91, 7.57], [5.13, 0.08, 7.87], [5.13, 3.74, 7.87], [5.29, 5.72, 7.8], [2.59, 1.91, 7.99], [1.65, 4.03, 8.94], [1.65, 7.4, 8.94], [4.33, 3.55, 9.49], [4.33, 0.26, 9.49], [0.03, 5.72, 10.32], [2.29, 1.91, 10.47], [2.6, 7.62, 10.53], [2.6, 3.82, 10.53], [3.08, 5.72, 10.63], [5.28, 1.91, 10.85], [1.12, 4.12, 11.7], [1.12, 7.31, 11.7], [3.8, 3.51, 12.14], [3.8, 0.3, 12.14], [2.64, 5.72, 13.06], [0.41, 1.9, 13.18], [0.0, 0.0, 13.28], [0.0, 3.81, 13.28], [4.95, 5.72, 13.38], [2.73, 1.9, 13.51], [1.56, 4.11, 14.43], [1.56, 7.32, 14.43], [4.24, 3.51, 14.86], [4.24, 0.3, 14.86], [0.04, 5.72, 15.78], [2.27, 1.9, 15.91], [2.68, 0.0, 16.0], [2.68, 3.81, 16.0], [3.09, 5.72, 16.1], [5.32, 1.9, 16.23], [1.12, 4.11, 17.15], [1.12, 7.32, 17.15], [3.8, 3.51, 17.58], [3.8, 0.3, 17.58], [2.64, 5.72, 18.5], [0.41, 1.9, 18.63], [0.0, 0.0, 18.73], [0.0, 3.81, 18.73], [4.95, 5.72, 18.83], [2.73, 1.9, 18.95], [1.56, 4.1, 19.88], [1.57, 7.33, 19.89], [4.24, 3.5, 20.34], [4.25, 0.3, 20.34], [0.06, 5.72, 21.14], [2.29, 1.91, 21.41], [2.7, 7.62, 21.45], [2.72, 3.82, 21.45], [3.11, 5.72, 21.54], [5.34, 1.89, 21.64], [1.04, 4.17, 22.55], [1.1, 7.25, 22.59], [3.71, 3.59, 23.13], [3.75, 0.26, 23.13], [2.64, 5.71, 23.9], [0.38, 1.93, 23.99], [5.36, 7.51, 24.11], [0.1, 3.82, 24.1], [4.83, 5.72, 24.55], [2.67, 1.98, 24.4], [1.51, 4.17, 25.21], [1.63, 7.31, 25.36], [0.27, 1.05, 39.21], [0.26, 5.87, 38.23], [2.94, 0.66, 38.55], [4.28, 3.16, 37.97], [1.6, 3.17, 37.97], [2.94, 5.1, 36.82], [0.27, 1.27, 36.69], [2.94, 2.13, 35.45], [0.26, 4.14, 35.39], [1.61, 6.98, 35.5], [4.28, 6.98, 35.51], [0.26, 1.22, 34.04], [2.95, 5.08, 34.1], [0.27, 6.01, 32.73], [2.95, 0.31, 32.73], [4.29, 3.16, 32.73], [1.61, 3.16, 32.73], [2.94, 5.08, 31.37], [0.25, 1.27, 31.35], [2.94, 2.2, 30.07], [0.28, 4.15, 29.99], [1.61, 6.98, 29.99], [4.31, 6.95, 30.0], [0.26, 1.2, 28.7], [2.98, 5.05, 28.67], [0.38, 5.63, 26.9], [2.94, 0.28, 27.37], [4.24, 3.15, 27.35], [1.63, 3.07, 27.42], [0.1, 1.26, 26.12]], "largest_force_eV_per_A": 0.053}, "notes_on_the_results": {"warnings": ["The Fermi level has reached r²SCAN's own conduction band, whose carriers hold it back, so the barriers are less sure. The edges are read just behind the relaxed atoms."]}, "run_times": ["structure search with the learned potential PET-MAD and D3 (100 atoms): 205 s on 16 vCPUs (AMD EPYC).", "r²SCAN+rVV10 potentials and edges of a bulk crystal in our DFT code (20 atoms): 10 s on 16 vCPUs (AMD EPYC).", "HSE06 band edges of a bulk crystal in our DFT code (20 atoms): 12 s on 60 vCPUs (AMD EPYC).", "r²SCAN+rVV10 relaxation of a slab in our DFT code, 7 runs (30 to 100 atoms): 37 to 533 s each on 16 vCPUs (AMD EPYC, Intel Xeon).", "r²SCAN+rVV10 single point of a slab in our DFT code, 7 runs (30 to 100 atoms): 25 to 303 s each on 16 vCPUs (AMD EPYC, Intel Xeon)."]}